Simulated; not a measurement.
{"material": "P4/nmm ZrSiSe(001) on Pnma SrCO₃(101)", "family": "metals on semiconductors and insulators", "design": {"substrate": "SrCO3", "film": "ZrSiSe", "fit": 1}, "method": "One abrupt interface between two stoichiometric slabs in vacuum, at 0 K, with the film strained to the substrate. Indices are on the axes of each space group's standard setting. Each crystal was relaxed beforehand in r²SCAN+rVV10 in VASP. The learned potential PET-MAD ranked its faces and endings, and with D3 chose the arrangement, and but for magnetic metals and some other magnets set the film's thinning and inner displacements and each slab's far face, which DFT holds as they are. r²SCAN+rVV10 in our DFT code (PAW, 480 eV, dipole correction) relaxed up to 6 Å on each side of the interface, and the same atoms of each slab alone, for up to three pairs of endings. The values are those of the pair with the highest work of separation less the cost of its two cuts, which is the potential's less what the bare slabs gain in DFT. Band edges are those of the unstrained bulk crystals in HSE06, plus any spin–orbit shift from r²SCAN in VASP, lined up by the atoms' potentials in each slab's middle, and followed to the interface along any field there.", "check_against_measurements": {"summary": "The barriers were compared with published measurements on 249 pairs, whatever face was measured and with a pair's two barriers related by its measured gap, and were 0.45 eV off for electrons and 0.53 for holes (root mean square), with the largest misses on wide gaps. Their differences between two substrates under one metal beat predicting none, though for electrons only narrowly without the gaps of over 5 eV, but those between two metals on one substrate didn't: they were 0.44 eV off against 0.38, though 70% of those measured at 0.2 eV or more had the right sign. The works were compared with those of 62 pairs, mostly from liquid drops on ceramics or glass and then raised by 28% (the median by which the solid metals' calculated surface energies exceed their liquids' measured surface tensions), and were 0.76 J/m² too high on average, most of all on nitrides, SiC and diamond, and their differences were worse than predicting none (1.04 against 0.54 J/m²). The dipole is unchecked. Where two metals' barriers were calculated to differ by 0.65 eV or more, the measured difference was typically a third of that, so a ranking of metals is the calculation's, and may not hold in real contacts. The 25 electron barriers that were calculated at 0.6 eV or less, with 1.5 eV or more for holes, were 0.5 eV too low on average. About a fifth of the library was added after this comparison: most of its magnets, ordered alloys and semimetals, every crystal of over 24 atoms, and those with Pr, Nd or a noble gas. Eleven electron barriers with those metals, seven of them Cr's, were then 0.77 eV off, or 0.43 without Cr on BN, which was 2.2 eV too low. Three more were stopped unfinished.", "properties": {"electron barrier": {"bar": "missed, with an error in a change of substrate of 0.63 eV, against a bar of 0.40 and 1.31 for predicting no change", "least_change_taken_as_resolved": "0.65 eV"}, "hole barrier": {"bar": "missed, with an error in a change of substrate of 0.80 eV, against a bar of 0.40 and 1.71 for predicting no change", "least_change_taken_as_resolved": "0.8 eV"}}, "failed": {"a barrier's change between two metals on one substrate": "an error of 0.44 eV, against a bar of 0.40 and 0.38 for predicting no change", "work of separation": "an error in a change of 1.04 J/m², against a bar of 0.45 and 0.54 for predicting no change"}}, "known_limit": "Against measurements of liquid metals on crystals with a gap, this method's works of separation did worse than predicting no change. They are those of ideal, clean faces, and can be many times the measured ones, above all on diamond, SiC and nitrides.", "warnings": ["Nothing tests how far the two crystals would react in time, or whether this interface could be grown. Other faces, endings or oxygen contents can give very different values."], "caution": "Some of these results are doubtful; see the notes after them.", "substrate": {"formula": "SrCO3", "space_group": "Pnma", "lattice_lengths_A": [5.914, 5.107, 8.407], "face": "(101)", "cells_in_the_ending": 1, "outer_planes_before_relaxing": "O₂, SrC at 0.3 Å, SrO₃ at 1.0 Å, C at 1.2 Å", "on_the_relaxed_bare_face": "each element's outermost atom lies at a depth of 0.0 Å for O, 0.3 Å for C and 0.5 Å for Sr", "hse06_gap_eV": 6.4, "r2scan_rvv10_gap_without_spin_orbit_coupling_eV": 5.05, "spin_orbit_coupling_included": true, "bare_ionisation_energy_eV": 6.77, "bare_electron_affinity_eV": 0.37}, "film": {"formula": "ZrSiSe", "space_group": "P4/nmm", "lattice_lengths_A": [3.61, 3.61, 8.538], "face": "(001)", "cells_in_the_ending": 1, "outer_planes_before_relaxing": "Se, Zr at 1.0 Å", "on_the_relaxed_bare_face": "each element's outermost atom lies at a depth of 0.0 Å for Se, 1.1 Å for Zr and 3.3 Å for Si", "note": "The lattice lengths are the unstrained crystal's, and the bare levels the strained film's.", "bare_work_function_eV": 4.9}, "fit": "4 cells of ZrSiSe(001) on 1 of SrCO₃(101), with [110] along [010], in 52.5 Å² and 128 atoms; the film is strained by +0.7% and +0.1% in the plane and −0.4% along its normal", "values": {"electron_barrier_eV": 4.27, "hole_barrier_eV": 2.13, "work_of_separation_J_per_m2": 0.27, "shortest_distance_across_A": 3.01, "interface_dipole_eV": 0.25}, "standard_errors": {}, "definitions": {"electron_barrier_eV": "The substrate's conduction edge less the Fermi level.", "hole_barrier_eV": "The Fermi level less the substrate's valence edge.", "work_of_separation_J_per_m2": "The energy to part the interface into two relaxed slabs, with the film still strained.", "shortest_distance_across_A": "The shortest distance between an atom of the substrate and one of the film.", "interface_dipole_eV": "How far joining raises the film's levels against the substrate's, from where a common vacuum level puts them."}, "search": ["the learned potential PET-MAD, with D3's dispersion, relaxed 32 placings, and has a work of separation of 0.31 J/m² for this one", "SrCO₃ ends, before relaxing and in one cell of its face, in O₂, SrC at 0.3 Å, SrO₃ at 1.0 Å, C at 1.2 Å", "ZrSiSe ends, before relaxing and in one cell of its face, in Se, Zr at 1.0 Å"], "other_endings": [], "bonding": "shortest distance across 3.01 Å (Se–O, the film's atom first); contacts within 1.17 times their covalent radii and 0.7 Å of both atoms' shortest: Se–Sr 3.8 per nm² at 3.51–3.58 Å", "structure": {"cell_A": [[5.107, 0.0, 0.0], [0.0, 10.279, 0.0], [0.0, 0.0, 50.4]], "symbols": "O O Sr C O O O Sr C O O C Sr O O O C Sr O O O O Sr C O O O Sr C O O C Sr O O O C Sr O O O O Sr C O O O Sr C O O C Sr O O O C Sr O O O O Sr C O O O Sr C O O C Sr O O O C Sr O O Se Zr Si Si Zr Se Se Zr Si Si Zr Se Se Zr Si Si Zr Se Se Zr Si Si Zr Se Se Zr Si Si Zr Se Se Zr Si Si Zr Se Se Zr Si Si Zr Se Se Zr Si Si Zr Se", "substrate_atoms": 80, "positions_from_the_learned_potential_A": [[4.95, 10.05, 7.23], [2.7, 10.06, 7.22], [1.27, 1.91, 7.7], [3.82, 0.29, 7.54], [0.16, 4.2, 8.05], [2.38, 4.18, 8.07], [3.83, 1.42, 8.2], [1.27, 8.33, 8.36], [1.28, 4.77, 8.32], [3.83, 7.77, 9.06], [1.28, 5.93, 8.93], [3.83, 8.76, 9.86], [3.83, 5.32, 9.84], [1.28, 1.89, 10.14], [4.94, 9.29, 10.25], [2.72, 9.29, 10.24], [1.28, 3.01, 10.77], [3.83, 1.37, 10.8], [0.16, 3.55, 11.11], [2.39, 3.55, 11.12], [4.94, 6.63, 12.0], [2.72, 6.63, 12.0], [1.28, 8.81, 12.33], [3.83, 7.15, 12.38], [0.16, 0.88, 12.87], [2.4, 0.88, 12.87], [3.83, 8.24, 13.07], [1.28, 4.82, 13.14], [1.28, 1.41, 13.24], [3.83, 4.31, 13.92], [1.28, 2.43, 14.03], [3.83, 5.33, 14.72], [3.83, 1.92, 14.82], [1.28, 8.77, 14.88], [4.95, 5.86, 15.09], [2.71, 5.86, 15.09], [1.28, 9.86, 15.57], [3.83, 8.21, 15.63], [0.16, 0.12, 15.95], [2.4, 0.12, 15.95], [4.95, 3.22, 16.84], [2.71, 3.22, 16.84], [1.28, 5.4, 17.17], [3.83, 3.75, 17.22], [0.16, 7.75, 17.71], [2.4, 7.75, 17.71], [3.83, 4.84, 17.91], [1.28, 1.41, 17.98], [1.28, 8.28, 18.08], [3.83, 0.91, 18.76], [1.28, 9.3, 18.87], [3.83, 1.93, 19.55], [3.83, 8.79, 19.65], [1.28, 5.37, 19.72], [4.95, 2.46, 19.93], [2.71, 2.46, 19.93], [1.27, 6.45, 20.43], [3.83, 4.81, 20.45], [0.16, 6.98, 20.8], [2.39, 6.97, 20.82], [4.94, 10.03, 21.71], [2.71, 10.07, 21.66], [1.28, 1.96, 21.99], [3.83, 0.31, 22.03], [0.16, 4.36, 22.51], [2.39, 4.29, 22.56], [3.83, 1.43, 22.67], [1.29, 8.28, 22.96], [1.28, 4.85, 22.92], [3.86, 7.65, 23.83], [1.3, 5.84, 23.73], [3.86, 8.78, 24.47], [3.83, 5.26, 24.45], [1.31, 1.81, 24.58], [4.97, 9.31, 24.84], [2.76, 9.4, 24.67], [1.34, 2.96, 25.17], [3.89, 1.33, 25.14], [0.23, 3.58, 25.37], [2.47, 3.43, 25.57], [0.1, 5.14, 43.18], [0.1, 2.57, 42.06], [3.93, 3.86, 39.91], [1.38, 3.85, 39.91], [0.1, 5.14, 37.76], [0.1, 2.57, 36.74], [0.1, 5.14, 34.59], [0.1, 2.57, 33.56], [3.93, 3.86, 31.42], [1.38, 3.86, 31.42], [0.1, 5.15, 29.28], [0.09, 2.54, 28.24], [0.1, 0.0, 43.18], [0.1, 7.71, 42.06], [3.93, 9.0, 39.91], [1.38, 8.99, 39.91], [0.1, 0.0, 37.76], [0.1, 7.71, 36.74], [0.1, 0.0, 34.59], [0.1, 7.71, 33.56], [3.93, 8.99, 31.42], [1.38, 8.99, 31.42], [0.1, 10.27, 29.28], [0.1, 7.71, 28.13], [2.65, 7.71, 43.18], [2.65, 5.14, 42.06], [1.38, 6.43, 39.91], [3.93, 6.42, 39.91], [2.66, 7.71, 37.76], [2.66, 5.14, 36.74], [2.66, 7.71, 34.59], [2.66, 5.14, 33.56], [1.38, 6.43, 31.42], [3.94, 6.43, 31.42], [2.66, 7.71, 29.27], [2.67, 5.17, 28.17], [2.65, 2.57, 43.18], [2.65, 0.0, 42.06], [1.38, 1.29, 39.91], [3.93, 1.28, 39.91], [2.66, 2.57, 37.76], [2.66, 0.0, 36.74], [2.66, 2.57, 34.59], [2.66, 0.0, 33.56], [1.38, 1.28, 31.42], [3.93, 1.29, 31.42], [2.65, 2.58, 29.29], [2.66, 0.02, 28.15]], "relaxed_positions_A": [[4.95, 10.05, 7.23], [2.7, 10.06, 7.22], [1.27, 1.91, 7.7], [3.82, 0.29, 7.54], [0.16, 4.2, 8.05], [2.38, 4.18, 8.07], [3.83, 1.42, 8.2], [1.27, 8.33, 8.36], [1.28, 4.77, 8.32], [3.83, 7.77, 9.06], [1.28, 5.93, 8.93], [3.83, 8.76, 9.86], [3.83, 5.32, 9.84], [1.28, 1.89, 10.14], [4.94, 9.29, 10.25], [2.72, 9.29, 10.24], [1.28, 3.01, 10.77], [3.83, 1.37, 10.8], [0.16, 3.55, 11.11], [2.39, 3.55, 11.12], [4.94, 6.63, 12.0], [2.72, 6.63, 12.0], [1.28, 8.81, 12.33], [3.83, 7.15, 12.38], [0.16, 0.88, 12.87], [2.4, 0.88, 12.87], [3.83, 8.24, 13.07], [1.28, 4.82, 13.14], [1.28, 1.41, 13.24], [3.83, 4.31, 13.92], [1.28, 2.43, 14.03], [3.83, 5.33, 14.72], [3.83, 1.92, 14.82], [1.28, 8.77, 14.88], [4.95, 5.86, 15.09], [2.71, 5.86, 15.09], [1.28, 9.86, 15.57], [3.83, 8.21, 15.63], [0.16, 0.12, 15.95], [2.4, 0.12, 15.95], [4.95, 3.22, 16.84], [2.71, 3.22, 16.84], [1.28, 5.4, 17.17], [3.83, 3.75, 17.22], [0.16, 7.75, 17.71], [2.4, 7.75, 17.71], [3.83, 4.84, 17.91], [1.28, 1.41, 17.98], [1.28, 8.28, 18.08], [3.83, 0.91, 18.76], [1.28, 9.3, 18.87], [3.83, 1.93, 19.55], [3.83, 8.79, 19.65], [1.28, 5.37, 19.72], [4.95, 2.46, 19.93], [2.71, 2.46, 19.93], [1.28, 6.45, 20.43], [3.83, 4.81, 20.44], [0.16, 6.98, 20.8], [2.39, 6.97, 20.82], [4.94, 10.04, 21.71], [2.71, 10.07, 21.67], [1.28, 1.96, 21.98], [3.83, 0.32, 22.03], [0.16, 4.35, 22.51], [2.39, 4.29, 22.55], [3.83, 1.44, 22.67], [1.29, 8.27, 22.95], [1.28, 4.84, 22.92], [3.86, 7.66, 23.82], [1.29, 5.84, 23.73], [3.86, 8.79, 24.47], [3.82, 5.27, 24.42], [1.3, 1.83, 24.57], [4.97, 9.32, 24.82], [2.75, 9.38, 24.7], [1.33, 2.98, 25.19], [3.88, 1.33, 25.12], [0.23, 3.59, 25.4], [2.46, 3.43, 25.59], [0.1, 5.14, 43.2], [0.1, 2.57, 42.08], [3.94, 3.86, 39.94], [1.38, 3.86, 39.94], [0.11, 5.14, 37.79], [0.1, 2.58, 36.76], [0.11, 5.15, 34.62], [0.11, 2.58, 33.59], [3.94, 3.86, 31.42], [1.38, 3.86, 31.42], [0.11, 5.16, 29.27], [0.09, 2.54, 28.21], [0.1, 0.01, 43.2], [0.1, 7.71, 42.08], [3.94, 9.0, 39.94], [1.38, 9.0, 39.94], [0.11, 0.01, 37.79], [0.1, 7.72, 36.76], [0.11, 0.01, 34.62], [0.11, 7.72, 33.59], [3.94, 9.0, 31.42], [1.38, 9.0, 31.42], [0.11, 10.27, 29.29], [0.1, 7.71, 28.13], [2.66, 7.71, 43.2], [2.66, 5.14, 42.08], [1.38, 6.43, 39.94], [3.93, 6.43, 39.94], [2.66, 7.71, 37.79], [2.66, 5.15, 36.76], [2.66, 7.71, 34.62], [2.66, 5.15, 33.59], [1.38, 6.43, 31.42], [3.94, 6.43, 31.42], [2.66, 7.72, 29.28], [2.67, 5.18, 28.16], [2.66, 2.57, 43.2], [2.66, 0.0, 42.08], [1.38, 1.29, 39.94], [3.93, 1.29, 39.94], [2.66, 2.58, 37.79], [2.66, 0.01, 36.76], [2.66, 2.58, 34.62], [2.66, 0.01, 33.59], [1.38, 1.29, 31.43], [3.93, 1.29, 31.43], [2.65, 2.58, 29.28], [2.66, 0.02, 28.14]], "largest_force_eV_per_A": 0.068}, "notes_on_the_results": {"warnings": ["ZrSiSe has few states at its Fermi level, which its faces, strain or doping can therefore move, and it's calculated without spin–orbit coupling."]}, "run_times": ["structure search with the learned potential PET-MAD and D3 (128 atoms): 444 s on 16 vCPUs (AMD EPYC).", "r²SCAN+rVV10 potentials and edges of a bulk crystal in our DFT code (20 atoms): 7 s on 16 vCPUs (AMD EPYC).", "HSE06 band edges of a bulk crystal in our DFT code (20 atoms): 9 s on 16 vCPUs (AMD EPYC).", "r²SCAN+rVV10 relaxation of a slab in our DFT code, 3 runs (48 to 128 atoms): 35 to 357 s each on 16 vCPUs (Intel Xeon).", "r²SCAN+rVV10 single point of a slab in our DFT code (128 atoms): 528 s on 60 vCPUs (Intel Xeon).", "r²SCAN+rVV10 single point of a slab in our DFT code, 2 runs (48 to 80 atoms): 193 to 267 s each on 16 vCPUs (Intel Xeon)."]}